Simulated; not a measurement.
{"formula": "Cs5Re3S7", "space_group": "Cm", "property": "orbital make-up of the electronic states", "method": {"name": "r²SCAN+rVV10, with Löwdin's projections of the states", "program": "our DFT code", "known_error": "In our tests on 61 crystals, our DFT code and VASP agreed within 0.05 eV on a centre and 1 point on a share nine times in ten, but another choice of orbitals often changes a share by 10 to 60% of itself, and typically moves a centre by 0.1 eV, or by 0.3 for an early metal's d and 0.7 for a metal's p."}, "notes": ["Our DFT code projects the states on free atoms' orbitals, made orthogonal by Löwdin's method, and our own script averages over energy, so counts and shares are approximate.", "A shell's centre is the mean energy of the middle 80% of its filled states, over all its element's atoms, and its marks are the means around their 10% and 90% points. Its count includes its share of the bonds, so a formally empty shell has one too.", "Energies are from the valence-band top, and states are counted down to −12 eV, or −17 for Cs 5p and S 3p. A shell may have gaps between its marks, so its centre is a mean and needn't be a level. Weight in a distant band can pull a mark far out, and the centre too.", "The shares of the highest filled and the lowest empty state are means over any states that are degenerate with them. Those within 0.3 eV can differ, since a flatter band nearby can outweigh that state.", "The rest of the states lies in shells that aren't named, such as most elements' outer s, or in no orbital, as between the atoms. At the lowest empty state it is so large that the named shells are a poor description. Most metals' empty p shells aren't projected on, so their neighbours' counts and shares take in part of that weight.", "The empty d shell of Cs isn't projected on, so the other atoms' shares take in part of that weight.", "These states are calculated without spin–orbit coupling, which would split Cs 5p and Re 5d.", "The remaining notes are on the crystal's structure and ground state.", "The gap in r²SCAN+rVV10 is typically 20 to 30% too narrow, by our tests."], "values": {"filled_shells": {"Cs 5p": {"electrons_per_atom": 6.0, "centre_eV": -8.75, "lower_mark_eV": -9.4, "upper_mark_eV": -8.0}, "Re 5d": {"electrons_per_atom": 5.5, "centre_eV": -3.29, "lower_mark_eV": -6.0, "upper_mark_eV": -0.6}, "S 3p": {"electrons_per_atom": 4.8, "centre_eV": -2.48, "lower_mark_eV": -5.7, "upper_mark_eV": -0.3}}, "shares_within_0.3_eV_of_the_valence_band_top_percent": {"S 3p": 78, "Re 5d": 16, "the rest": 6}, "shares_within_0.3_eV_of_the_conduction_band_bottom_percent": {"Re 5d": 66, "S 3p": 3, "the rest": 31}, "shares_of_the_highest_filled_state_percent": {"S 3p": 81, "Re 5d": 16, "the rest": 3}, "shares_of_the_lowest_empty_state_percent": {"S 3p": 2, "Re 5d": 1, "the rest": 97}}, "structure": {"cell": {"a": 18.668, "b": 10.921, "c": 10.875, "beta": 124.47}, "sites": [["Cs", "2a", 0, 0, 0], ["Cs", "2a", 0.0009, 0, 0.5882], ["Cs", "2a", 0.141, 0, 0.4422], ["Cs", "2a", 0.4749, 0, 0.9798], ["Cs", "4b", 0.1615, 0.286, 0.1604], ["Cs", "4b", 0.2927, 0.2814, 0.5847], ["Cs", "4b", 0.2911, 0.2674, -0.0008], ["Re", "2a", 0.3865, 0, 0.3941], ["Re", "2a", 0.6281, 0, 0.6313], ["Re", "4b", 0.0082, 0.38, 0.3918], ["Re", "4b", 0.0068, 0.3801, 0.6337], ["S", "2a", 0.2286, 0, 0.2401], ["S", "2a", 0.3928, 0, 0.621], ["S", "2a", 0.3957, 0, 0.1835], ["S", "2a", 0.6206, 0, 0.4], ["S", "2a", 0.6183, 0, 0.8447], ["S", "2a", 0.7856, 0, 0.7888], ["S", "4b", 0.0087, 0.2308, 0.8002], ["S", "4b", 0.0102, 0.2286, 0.2304], ["S", "4b", 0.1176, 0.2772, 0.6212], ["S", "4b", 0.3965, 0.2227, 0.4025]], "relaxed_in": "r²SCAN+rVV10", "starting_structure": "a guess, made by putting other elements into another crystal's structure, and relaxing or resizing it with learned potentials"}, "ground_state": {"method": "r²SCAN+rVV10", "program": "our DFT code", "energy_above_hull_meV_per_atom": 0, "magnetic_order": "none"}, "notes_on_the_results": {"notes": ["The highest energy at which Cs 5p holds most of the states is −7.96 eV, and the next band begins 1.45 eV above that."]}, "run_times": {"this_property": ["Our DFT code, r²SCAN+rVV10 single point with density of states (30 atoms, 3×3×3 k-mesh, 7×7×7 k-mesh for the density of states): 13 min on 16 vCPUs (Intel Xeon)."]}}